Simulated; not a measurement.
{"series": "Adsorption of BCl3 on fluorinated SiO₂", "what_changes": "its form and face", "about": "These values are gathered from the members' own records, and the series may have further members that aren't given here. A pair of members is compared in the methods that have both. The methods disagree on it if two put it in opposite orders, each by more than any stated margin, and it's otherwise too close to tell if one is within that margin. Signs are counted likewise. A percentage is null where the mean size is within the margin. Agreement between methods doesn't show that they're right.", "quantities": [{"quantity": "adsorption energy, in eV", "methods_and_checks": ["Plane-wave PAW DFT, with one adsorbate in a periodic slab's cell. A learned potential proposed the poses, r²SCAN+rVV10 relaxed the best, and the other functionals took its lowest structure, which they relaxed again on metals and left as it was elsewhere, so another form may be lower in them. Each value is for the lowest structure found in which the adsorbate stays whole, counted from the clean slab and the free adsorbate, and is negative for binding. A member that reacted in every start, or in effect in its lowest structure, is missing. Reactions weren't searched for and no barrier was calculated, so a member with no remark on a lower product may be only metastable too. Members can also differ in their cell, as each one's coverage shows, and unlike surfaces in their slab's thickness and in how fully they're ended."], "members": [{"member": "α-quartz SiO₂(0001) with 9.7 F per nm²", "note": "0.7 per nm²; no bond to the surface; its class is unchecked against measurements", "r²SCAN+rVV10": -0.29, "rev-vdW-DF2": -0.22, "RPBE-D3": -0.22, "HSE06-D3": -0.28, "ωB97M-V": -0.29}, {"member": "α-cristobalite SiO₂(101) with 4.9 F per nm²", "note": "0.6 per nm²; no bond to the surface; its class is unchecked against measurements", "r²SCAN+rVV10": -0.35, "rev-vdW-DF2": -0.28, "RPBE-D3": -0.29, "HSE06-D3": -0.37, "ωB97M-V": -0.36}, {"member": "amorphous SiO₂ with 4.1 F per nm²", "note": "0.7 per nm²; no bond to the surface, reaching below the outermost atoms; counted from a metastable form of the clean slab; the search also met a lower product of a reaction, at -1.30 eV in r²SCAN+rVV10; its class is unchecked against measurements", "r²SCAN+rVV10": -0.49, "rev-vdW-DF2": -0.41, "RPBE-D3": -0.39, "HSE06-D3": -0.55, "ωB97M-V": -0.54}], "agreement": {"margin": 0.05, "all methods": {"on_each_member's_sign": {"agree": 3, "disagree": 0}, "on_each_pair's_order": {"agree": 3, "disagree": 0}}, "rev-vdW-DF2 against r²SCAN+rVV10": {"on_each_member's_sign": {"agree": 3, "disagree": 0}, "on_each_pair's_order": {"agree": 3, "disagree": 0}, "mean_difference": 0.0733, "mean_absolute_difference_as_percent_of_the_mean_size": 19.5, "mean_absolute_difference_in_changes_between_members_as_percent_of_their_mean_size": 5.0}, "RPBE-D3 against r²SCAN+rVV10": {"on_each_member's_sign": {"agree": 3, "disagree": 0}, "on_each_pair's_order": {"agree": 3, "disagree": 0}, "mean_difference": 0.0767, "mean_absolute_difference_as_percent_of_the_mean_size": 20.4, "mean_absolute_difference_in_changes_between_members_as_percent_of_their_mean_size": 20.0}, "HSE06-D3 against r²SCAN+rVV10": {"on_each_member's_sign": {"agree": 3, "disagree": 0}, "on_each_pair's_order": {"agree": 3, "disagree": 0}, "mean_difference": -0.0233, "mean_absolute_difference_as_percent_of_the_mean_size": 8.0, "mean_absolute_difference_in_changes_between_members_as_percent_of_their_mean_size": 35.0}, "ωB97M-V against r²SCAN+rVV10": {"on_each_member's_sign": {"agree": 3, "disagree": 0}, "on_each_pair's_order": {"agree": 3, "disagree": 0}, "mean_difference": -0.02, "mean_absolute_difference_as_percent_of_the_mean_size": 5.3, "mean_absolute_difference_in_changes_between_members_as_percent_of_their_mean_size": 25.0}}}]}